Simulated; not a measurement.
{"formula": "Fr5AuPoO2", "space_group": "P4/mmm", "property": "orbital make-up of the electronic states", "method": {"name": "r²SCAN+rVV10, with Löwdin's projections of the states", "program": "our DFT code", "known_error": "In our tests on 61 crystals, our DFT code and VASP agreed within 0.05 eV on a centre and 1 point on a share nine times in ten, but another choice of orbitals often changes a share by 10 to 60% of itself, and typically moves a centre by 0.1 eV, or by 0.3 for an early metal's d and 0.7 for a metal's p."}, "notes": ["Our DFT code projects the states on free atoms' orbitals, made orthogonal by Löwdin's method, and our own script averages over energy, so counts and shares are approximate.", "A shell's centre is the mean energy of the middle 80% of its filled states, over all its element's atoms, and its marks are the means around their 10% and 90% points. Its count includes its share of the bonds, so a formally empty shell has one too.", "What a shell has below the lowest energy that is counted, as in the 2s bands of N, O and F, is left out, so its count can be short.", "Energies are from the valence-band top, and states are counted down to −12 eV. A shell may have gaps between its marks, so its centre is a mean and needn't be a level. Weight in a distant band can pull a mark far out, and the centre too.", "The shares of the highest filled and the lowest empty state are means over any states that are degenerate with them. Those within 0.3 eV can differ, since a flatter band nearby can outweigh that state.", "These states are calculated without spin–orbit coupling, which would split Au 5d and Po 6p.", "The remaining notes are on the crystal's structure and ground state.", "Nearly all the compounds of Fr and Po from which the hull is built are copies of like elements' compounds, so a missing competing phase is likelier than usual."], "caution": "Some of these results are doubtful; see the notes after them.", "values": {"filled_shells": {"Au 5d": {"electrons_per_atom": 9.4, "centre_eV": -3.61, "lower_mark_eV": -4.6, "upper_mark_eV": -1.6}, "Po 6p": {"electrons_per_atom": 5.2, "centre_eV": -1.17, "lower_mark_eV": -1.4, "upper_mark_eV": -1.0}, "O 2p": {"electrons_per_atom": 5.3, "centre_eV": -1.84, "lower_mark_eV": -5.0, "upper_mark_eV": -0.2}}, "shares_within_0.3_eV_of_the_valence_band_top_percent": {"O 2p": 74, "Au 5d": 20, "the rest": 6}, "shares_within_0.3_eV_of_the_conduction_band_bottom_percent": {"Po 6p": 3, "Au 5d": 3, "O 2p": 3, "the rest": 91}, "shares_of_the_highest_filled_state_percent": {"O 2p": 76, "Au 5d": 19, "the rest": 5}, "shares_of_the_lowest_empty_state_percent": {"Au 5d": 5, "O 2p": 2, "the rest": 93}}, "structure": {"cell": {"a": 6.083, "c": 9.88}, "sites": [["Fr", "1a", 0, 0, 0], ["Fr", "4i", 0, 0.5, 0.2759], ["Au", "1b", 0, 0, 0.5], ["Po", "1c", 0.5, 0.5, 0], ["O", "2g", 0, 0, 0.2971]], "relaxed_in": "r²SCAN+rVV10", "starting_structure": "a guess, made by putting other elements into another crystal's structure, with its cell estimated from like compounds, by learned potentials and a fit to DFT's volumes"}, "ground_state": {"method": "r²SCAN+rVV10", "program": "our DFT code", "energy_above_hull_meV_per_atom": 0, "magnetic_order": "none"}, "notes_on_the_results": {"notes": ["The rest of the states lies in shells that aren't named, such as most elements' outer s, or in no orbital, as between the atoms. At the conduction-band bottom it is so large that the named shells are a poor description. Most metals' empty p shells aren't projected on, so their neighbours' counts and shares take in part of that weight.", "The remaining notes are on the crystal's structure and ground state.", "In our tests on compounds of Rh, Ir, Pd, Pt or Au with oxygen or a halogen, so narrow a gap in r²SCAN+rVV10 was typically 45 to 65% narrower than HSE06's, which may itself be too wide."]}, "run_times": {"this_property": ["Our DFT code, r²SCAN+rVV10 single point with density of states (9 atoms, 75 k-points, 486-point k-mesh for the density of states): 21 s on 16 vCPUs (AMD EPYC)."]}}